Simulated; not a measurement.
{"series": "Adsorption of MeOH on NHx-ended silicon nitride", "what_changes": "its form and face", "about": "These values are gathered from the members' own records, and the series may have further members that aren't given here. A pair of members is compared in the methods that have both. The methods disagree on it if two put it in opposite orders, each by more than any stated margin, and it's otherwise too close to tell if one is within that margin. Signs are counted likewise. A percentage is null where the mean size is within the margin. Agreement between methods doesn't show that they're right.", "quantities": [{"quantity": "adsorption energy, in eV", "methods_and_checks": ["Plane-wave PAW DFT, with one adsorbate in a periodic slab's cell. A learned potential proposed the poses, r²SCAN+rVV10 relaxed the best, and the other functionals took its lowest structure, which they relaxed again on metals and left as it was elsewhere, so another form may be lower in them. Each value is for the lowest structure found in which the adsorbate stays whole, counted from the clean slab and the free adsorbate, and is negative for binding. A member that reacted in every start, or in effect in its lowest structure, is missing. Reactions weren't searched for and no barrier was calculated, so a member with no remark on a lower product may be only metastable too. Members can also differ in their cell, as each one's coverage shows, and unlike surfaces in their slab's thickness and in how fully they're ended."], "members": [{"member": "β-Si₃N₄(0001) with 6.0 NH₂ and 6.0 NH per nm²", "note": "0.7 per nm²; hydrogen-bonded; its class is unchecked against measurements", "r²SCAN+rVV10": -0.53, "rev-vdW-DF2": -0.49, "RPBE-D3": -0.53, "HSE06-D3": -0.51, "ωB97M-V": -0.5}, {"member": "β-Si₃N₄(10-10) with 4.5 NH₂ and 4.5 NH per nm²", "note": "0.8 per nm²; hydrogen-bonded; its class is unchecked against measurements", "r²SCAN+rVV10": -0.68, "rev-vdW-DF2": -0.65, "RPBE-D3": -0.64, "HSE06-D3": -0.7, "ωB97M-V": -0.64}, {"member": "amorphous Si₃N₄ with 4.3 NH₂ and 4.3 NH per nm²", "note": "0.9 per nm²; hydrogen-bonded; counted from a metastable form of the clean slab; its class is unchecked against measurements", "r²SCAN+rVV10": -0.78, "rev-vdW-DF2": -0.73, "RPBE-D3": -0.74, "HSE06-D3": -0.76, "ωB97M-V": -0.76}], "agreement": {"margin": 0.05, "all methods": {"on_each_member's_sign": {"agree": 3, "disagree": 0}, "on_each_pair's_order": {"agree": 3, "disagree": 0}}, "rev-vdW-DF2 against r²SCAN+rVV10": {"on_each_member's_sign": {"agree": 3, "disagree": 0}, "on_each_pair's_order": {"agree": 3, "disagree": 0}, "mean_difference": 0.04, "mean_absolute_difference_as_percent_of_the_mean_size": 6.0, "mean_absolute_difference_in_changes_between_members_as_percent_of_their_mean_size": 8.0}, "RPBE-D3 against r²SCAN+rVV10": {"on_each_member's_sign": {"agree": 3, "disagree": 0}, "on_each_pair's_order": {"agree": 3, "disagree": 0}, "mean_difference": 0.0267, "mean_absolute_difference_as_percent_of_the_mean_size": 4.0, "mean_absolute_difference_in_changes_between_members_as_percent_of_their_mean_size": 16.0}, "HSE06-D3 against r²SCAN+rVV10": {"on_each_member's_sign": {"agree": 3, "disagree": 0}, "on_each_pair's_order": {"agree": 3, "disagree": 0}, "mean_difference": 0.00667, "mean_absolute_difference_as_percent_of_the_mean_size": 3.0, "mean_absolute_difference_in_changes_between_members_as_percent_of_their_mean_size": 16.0}, "ωB97M-V against r²SCAN+rVV10": {"on_each_member's_sign": {"agree": 3, "disagree": 0}, "on_each_pair's_order": {"agree": 3, "disagree": 0}, "mean_difference": 0.03, "mean_absolute_difference_as_percent_of_the_mean_size": 4.5, "mean_absolute_difference_in_changes_between_members_as_percent_of_their_mean_size": 8.0}}}]}